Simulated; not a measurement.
{"property": "how strain changes a point defect's energies", "host": "wurtzite GaN", "formula": "GaN", "defect": "Ca on a site of Ga paired with F on a site of N", "symbol": "Ca_Ga–F_N", "method": "Plane-wave PAW DFT, in a supercell of 156 sites with one k-point away from Γ, Gaussian smearing of 0.01 eV and no symmetry, at 0 K and without vibrations, dispersion or spin–orbit coupling. Each charge starts from its own lowest site, structure and spin, which a search of many sites, rebonded shapes and random moves had found in r²SCAN and HSE06, without strain and with an older build. HSE06 relaxed the atoms to 0.005 eV/Å without strain, and to 0.01 at each strain of the series. DD-r²SCAN and r²SCAN each moved the atoms again, without strain. Each method has its own lattice and elastic constants, and its cutoff's middle is 510 eV in HSE06, 570 eV in DD-r²SCAN and 570 eV in r²SCAN. DD-r²SCAN is a dielectric-dependent global hybrid on r²SCAN, whose 18.4% of exact exchange is the inverse of r²SCAN's optical permittivity. G₀W₀ gives only the slope of the host's gap, on r²SCAN's orbitals and lattice and among 6×6×2 k-points, and warned that its gap or screening isn't converged. Each relaxed cell was searched for lower electronic states. A strained one starts from the unstrained structure and magnetic order, so another form may come lower under strain. Dipoles come from the stress less the perfect supercell's, averaged over the defect's own symmetry. Charged formation energies have Kumagai and Oba's correction, with r²SCAN's static permittivity and its slope in the strain. Their dipoles take the band edge's own slope, in place of the program's estimated offset.", "known_error": "Against measurements, and as a share of their mean size, HSE06 missed the volumes of 12 dopants in Si, Ge, GaAs and diamond by 20% on average, the pressure shifts of 16 levels in Si, Ge, GaAs and InP by 19%, and the traceless dipoles of 6 defects in Si and diamond by 26%, with every clear sign right. Most of those levels' shifts are largely the band's own. No other host was checked, and so no oxide or nitride.", "definitions": "Strain and stress are positive in tension. The conventional cell's a lies along x and its b in the plane of x and y, and tensors are listed as xx, yy, zz, yz, xz and xy. The elastic dipole is minus the formation energy's slope in the strain, with the atoms' chemical potentials fixed. The relaxation volume is that energy's slope in the pressure, where 1 Å³ is 6.24 meV/GPa. It's the crystal's change of volume at a fixed number of sites. An atom's listed neighbours are only its nearest, and may leave out bonds that are over about a tenth longer. A charged defect's values depend on where its electrons go, and have the Fermi level tied to the valence band's top unless they name the conduction band. Where a strain splits either edge, dipoles and slopes take its mean, while the series takes the highest valence state and the lowest conduction one. Under biaxial strain the crystal is a film on the named plane with a free face, and under uniaxial stress a bar along the named direction with free sides, both by linear elasticity. Slopes are for the printed orientation under each equivalent plane or direction. The series takes at each sign the one that lowers the energy most, as if the defect could turn. Each charge is oriented and turned by itself, so the difference of two charges' printed slopes needn't be a level's. The values hold only for the printed form and its copies under the host's symmetry. Any form on an unlike site or along an unlike bond (basal instead of along c, or the reverse) wasn't strained, though it can lie close in energy and have slopes of the other sign.", "notes": ["At a biaxial strain of +2% in HSE06, the charge -1 may have changed its form, as an atom moved 0.57 Å and its energy is 70 meV lower than the stresses account for."], "host_crystal": {"space_group": "P6_3mc", "a_b_c_Å": {"HSE06": [3.185, 3.185, 5.178], "DD-r²SCAN": [3.171, 3.171, 5.157], "r²SCAN": [3.184, 3.184, 5.184]}, "volume_per_atom_Å3": {"HSE06": 11.37, "DD-r²SCAN": 11.23, "r²SCAN": 11.38}, "bulk_modulus_GPa": {"HSE06": 199, "DD-r²SCAN": 209, "r²SCAN": 196}, "elastic_constants_in_HSE06_GPa": {"C11": 368, "C12": 134, "C13": 96, "C33": 402, "C44": 101, "C66": 117}, "band_gap_eV": {"HSE06": 3.22, "DD-r²SCAN": 3.81, "r²SCAN": 2.37}, "gap_under_pressure_meV_per_GPa": {"HSE06": 38.6, "DD-r²SCAN": 37.6, "r²SCAN": 35.7, "G₀W₀": 46.2}, "dipole_to_add_per_unit_charge_for_the_conduction_band_in_HSE06_eV": [5.9, 5.9, 11.2, 0.0, 0.0, 0.0]}, "states": [{"charge": 1, "net_spin_μB": 0, "structure_in_HSE06": {"point_group_within_0.1_Å": "m", "in_words": "One Ca has 3 N at 2.20 to 2.23 Å, 1 F at 2.21 Å and 2 Ga at 3.17 Å, and lies 0.16 Å from a site of Ga, which in the perfect crystal has 4 neighbours at a mean 1.95 Å. One F has 3 Ga at 2.13 to 2.26 Å and 1 Ca at 2.21 Å, and lies 0.41 Å from a site of N, which in the perfect crystal has 4 neighbours at a mean 1.95 Å. The host's other largest moves are Ga by 0.38 Å, Ga by 0.32 Å and Ga by 0.31 Å.", "nearest_atoms_Å": ["F 0.92 -0.53 -0.31", "Ca -0.92 0.53 0.31", "Ga 2.45 0.71 0.52", "Ga 0.61 -2.47 0.51", "N -1.01 2.65 -0.28", "N -2.80 -0.45 -0.28", "N -1.01 0.58 2.54", "Ga 0.60 -0.35 -2.54", "Ga -1.02 2.50 -2.17", "Ga -2.68 -0.37 -2.17"]}, "Bader_charges_and_volumes_in_HSE06": "Ca +1.49 e and 11.8 Å³; F -0.84 e and 12.1 Å³; the perfect host's Ga +1.69 e and 9.1 Å³; the perfect host's N -1.69 e and 13.7 Å³", "elastic_dipole_eV": {"HSE06": [19.7, 19.3, 12.5, 0.1, -0.1, -0.4], "DD-r²SCAN": [20.4, 19.6, 12.4, 0.2, -0.3, -0.6], "r²SCAN": [19.6, 19.0, 12.0, 0.1, -0.3, -0.5]}, "relaxation_volume_Å3": {"HSE06": 13.8, "DD-r²SCAN": 13.4, "r²SCAN": 13.8}, "relaxation_volume_with_the_Fermi_level_at_the_conduction_band_Å3": {"HSE06": 20.0, "DD-r²SCAN": 19.4, "r²SCAN": 19.5}, "slopes_of_the_formation_energy": {"meV_per_%_of_biaxial_strain": {"(0 0 1)": {"HSE06": -330, "DD-r²SCAN": -340, "r²SCAN": -330}}, "meV_per_%_of_strain_under_uniaxial_stress": {"[1 0 0], [0 1 0]": {"HSE06": -115, "DD-r²SCAN": -119, "r²SCAN": -115}, "[1 1 0]": {"HSE06": -107, "DD-r²SCAN": -105, "r²SCAN": -103}}}}, {"charge": -1, "net_spin_μB": 0, "structure_in_HSE06": {"point_group_within_0.1_Å": "1", "in_words": "One F lies between the sites, with 1 Ga at 1.88 Å, 1 Ga at 2.11 Å and 1 Ca at 2.13 Å. One Ca has 1 F at 2.13 Å, 3 N at 2.21 to 2.25 Å and 1 Ga at 3.02 Å, and lies on a site of Ga, which in the perfect crystal has 4 neighbours at a mean 1.95 Å. A site of N, which in the perfect crystal has 4 neighbours at a mean 1.95 Å, is empty, with 2 Ga at 1.82 to 1.91 Å, 1 Ca at 1.86 Å and 1 Ga at 2.39 Å from its middle. The host's other largest moves are Ga by 0.44 Å.", "nearest_atoms_Å": ["F 0.56 0.38 -0.71", "Ca -1.05 0.22 0.66", "Ga 0.63 -2.28 0.74", "Ga 0.49 -0.55 -2.34", "Ga 2.09 0.19 0.74", "N -2.92 -0.72 -0.06", "N -1.10 0.30 2.89", "N -1.12 2.37 -0.02"]}, "Bader_charges_and_volumes_in_HSE06": "F -0.86 e and 9.9 Å³; Ca +1.46 e and 11.5 Å³", "elastic_dipole_eV": {"HSE06": [16.9, 11.7, 25.3, -0.9, 0.6, -1.5], "DD-r²SCAN": [17.3, 11.8, 25.7, -0.9, 0.5, -1.6], "r²SCAN": [16.2, 10.9, 24.8, -0.8, 0.5, -1.6]}, "relaxation_volume_Å3": {"HSE06": 14.5, "DD-r²SCAN": 14.0, "r²SCAN": 14.1}, "relaxation_volume_with_the_Fermi_level_at_the_conduction_band_Å3": {"HSE06": 8.3, "DD-r²SCAN": 8.0, "r²SCAN": 8.4}, "slopes_of_the_formation_energy": {"meV_per_%_of_biaxial_strain": {"(0 0 1)": {"HSE06": -164, "DD-r²SCAN": -167, "r²SCAN": -154}}, "meV_per_%_of_strain_under_uniaxial_stress": {"[1 0 0]": {"HSE06": -90, "DD-r²SCAN": -92, "r²SCAN": -87}, "[1 1 0]": {"HSE06": -21, "DD-r²SCAN": -19, "r²SCAN": -17}, "[0 1 0]": {"HSE06": -56, "DD-r²SCAN": -57, "r²SCAN": -53}}}}], "levels": [{"transition": "(+1/-1)", "notes": ["In r²SCAN it lies outside the gap."], "above_the_valence_band_eV": {"HSE06": 3.13, "DD-r²SCAN": 3.36, "r²SCAN": 2.52}, "growth_of_its_distance_from_the_valence_band_meV_per_GPa": {"HSE06": 2, "DD-r²SCAN": 2, "r²SCAN": 1}, "growth_of_its_distance_from_the_conduction_band_meV_per_GPa": {"HSE06": 37, "DD-r²SCAN": 36, "r²SCAN": 35}}], "agreement_of_the_methods": "Each of the defect's volumes and slopes has 3 methods. Of the 12 that aren't close to zero, they agree on every sign, and their range is a median 4% of the largest size.", "series_in_HSE06": {"hydrostatic_pressure": {"volume_change_%": [-1.5, 0.0, 1.5], "pressure_GPa": [3.09, 0.0, -2.88], "band_gap_eV": [3.341, 3.225, 3.11], "charge_+1": {"change_in_formation_energy_meV": [257, 0, -256], "the_same_at_the_conduction_band_meV": [373, 0, -371], "mean_distance_from_Ca_to_its_3_nearest_N_Å": [2.2, 2.212, 2.223], "mean_distance_from_F_to_its_3_nearest_Ga_Å": [2.158, 2.176, 2.195]}, "charge_-1": {"change_in_formation_energy_meV": [269, 0, -271], "mean_distance_from_F_to_its_1_nearest_Ga_Å": [1.873, 1.878, 1.883], "mean_distance_from_Ca_to_its_1_nearest_F_Å": [2.121, 2.13, 2.139]}, "(+1/-1)_above_the_valence_band_eV": [3.137, 3.131, 3.124], "notes": ["At +1.5%, (+1/-1) lies in the conduction band, so the charge -1 isn't stable in the gap there, though the supercell holds it."]}, "biaxial_strain_on_(0 0 1)": {"strain_%": [-2.0, -1.0, 0.0, 1.0, 2.0], "stress_GPa": [-9.77, -4.71, 0.0, 4.37, 8.4], "volume_change_per_unit_strain": 1.52, "band_gap_eV": [3.321, 3.282, 3.225, 3.094, 2.944], "rise_of_the_valence_top_beyond_its_mean_slope_meV": [15, 4, 0, 62, 137], "charge_+1": {"change_in_formation_energy_meV": [644, 327, 0, -275, -548], "the_same_at_the_conduction_band_meV": [740, 384, 0, -406, -829], "mean_distance_from_Ca_to_its_3_nearest_N_Å": [2.186, 2.199, 2.212, 2.226, 2.239], "mean_distance_from_F_to_its_3_nearest_Ga_Å": [2.148, 2.161, 2.176, 2.191, 2.207]}, "charge_-1": {"change_in_formation_energy_meV": [242, 143, 0, -253, -693], "mean_distance_from_F_to_its_1_nearest_Ga_Å": [1.842, 1.858, 1.878, 1.912, 2.108], "mean_distance_from_Ca_to_its_1_nearest_F_Å": [2.122, 2.125, 2.13, 2.139, 2.124]}, "(+1/-1)_above_the_valence_band_eV": [2.93, 3.039, 3.131, 3.142, 3.058], "notes": ["At +1% and +2%, (+1/-1) lies in the conduction band, so the charge -1 isn't stable in the gap there, though the supercell holds it."]}, "uniaxial_stress_along_[1 0 0]_unless_another_is_named": {"strain_%": [-1.0, 0.0, 1.0], "stress_GPa": [-3.15, 0.0, 3.02], "volume_change_per_unit_strain": 0.52, "band_gap_eV": [3.206, 3.225, 3.166], "rise_of_the_valence_top_beyond_its_mean_slope_meV": [39, 0, 36], "charge_+1": {"direction": ["[1 1 0]", null, "[1 0 0]"], "change_in_formation_energy_meV": [139, 0, -84], "the_same_at_the_conduction_band_meV": [120, 0, -143], "mean_distance_from_Ca_to_its_3_nearest_N_Å": [2.208, 2.212, 2.217], "mean_distance_from_F_to_its_3_nearest_Ga_Å": [2.166, 2.176, 2.179]}, "charge_-1": {"direction": ["[1 1 0]", null, "[1 0 0]"], "change_in_formation_energy_meV": [-30, 0, -130], "mean_distance_from_F_to_its_1_nearest_Ga_Å": [1.863, 1.878, 1.88], "mean_distance_from_Ca_to_its_1_nearest_F_Å": [2.122, 2.13, 2.133]}, "(+1/-1)_above_the_valence_band_eV": [3.046, 3.131, 3.108]}}, "run_times": ["HSE06 relaxation and search for lower states of the perfect supercell, in the DFT code (156 atoms): 30 s on one H200.", "HSE06 relaxation and search for lower states, in the DFT code, 3 runs (156 atoms): 31 to 42 s each on one H100.", "HSE06 relaxations and searches for lower states under strain of the perfect supercell, in the DFT code, 3 runs (156 atoms): 46 to 88 s each on one H200.", "HSE06 relaxations and searches for lower states under strain of the perfect supercell, in the DFT code (156 atoms): 52 s on one H100.", "HSE06 relaxations and searches for lower states under strain, in the DFT code, 2 runs (156 atoms): 181 to 201 s each on one H100.", "DD-r²SCAN relaxation and search for lower states of the perfect supercell, in the DFT code (156 atoms): 40 s on one H200.", "DD-r²SCAN relaxation and search for lower states, in the DFT code, 2 runs (156 atoms): 41 to 42 s each on one H100.", "r²SCAN relaxation and search for lower states of the perfect supercell, in the DFT code (156 atoms): 181 s on 8 vCPUs (AMD EPYC).", "r²SCAN relaxation and search for lower states, in the DFT code, 2 runs (156 atoms): 189 to 265 s each on 8 vCPUs (AMD EPYC 9755)."]}